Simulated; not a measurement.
{"film": "amorphous Ga–Zn oxide (Ga:Zn = 1:1)", "defect": "one F in place of an O", "series": "F atoms in place of O in amorphous Ga–Zn oxide (Ga:Zn = 1:1), from site to site", "method": "Plane-wave PAW DFT in our DFT code, at the one k-point (¼, ¼, ¼) and at the film's own fixed lattice. r²SCAN found the structures, with the middle of a smooth cutoff at 330 eV in the searches and then at 540 eV. HSE06, DD-PBE0 and HISS are single points at those structures, at 510 eV. DD-PBE0 has 1/ε∞ = 0.306 of exact exchange, by the film's calculated ε∞, and HISS is a double range-separated hybrid. An even number of electrons was relaxed without spin, and then tested for a lower magnetic state in r²SCAN, but not in the hybrids. \"HSE06, relaxed\" is no single point, but has each structure converged again in HSE06. At each charge DFT relaxed starting structures about the site. Where a first round of those gave a form of the wanted sort, with an even number of electrons, a learned potential proposed more. The lowest form of that sort was taken, which needn't be the lowest in the cell. Where hops were searched, it then settled, step by step, into any lower minimum that it reaches with its charge kept, either over less than 0.2 eV or, if that minimum is no hop away, by a way no higher than its lowest hop. The film wasn't annealed about it. At +1 it's the ion F⁻ at the chosen O's site, or within 2.5 Å of it. At −1, r²SCAN searched for a form that traps two further electrons on metals, of which one lies within 4.2 Å of that site or of the ion. Where there is none, or the level (+1/−1) lies over the conduction edge, it's a shallow donor as far as this search shows, and any such trap is at most metastable. Its starts had the ion at or beside its site, so that form and level are for an ion that has had no time to diffuse away. Parting into a neutral vacancy and a distant ion is often lower, and is estimated apart, where both were calculated. That adds the vacancy's formation energy to that of the added ion that is its cell's lowest in r²SCAN, with no interaction or barrier. Charge 0 wasn't searched, since all three traps of one electron that we tested gave it to the band in a larger cell. A hop moves the defect by over 1.5 Å, or changes which anions are bonded to each other. It keeps its charge all the way, and in r²SCAN has a barrier back of at least 0.15 eV. Ways on which the charge leaves for a band weren't aimed at, and don't count. A move of under 2.5 Å counts only if the ion both loses a metal and gains one. Changing places with an O was hardly searched. A hop may only cross the void that it's in, and leaving that can take several times as much, so the lowest doesn't show how mobile it is. Its hops were aimed at places between the film's atoms. Most leave its own site vacant, though an O may move in. Those by way of a second vacancy, which may be far lower, weren't searched. A hop's barrier is r²SCAN's highest saddle over the start, with no zero-point energy or correction for images. Where it has several, those within 0.1 eV of that one were tested too, and some lower ones, as where its prefactor is large. Its rate adds the waiting time over any of them that lengthens the wait by a quarter or more in some method. An untested one may still be the slowest. A rate is along that one way, and counts no time in any minimum but the start. A hop's end may fall further. A single hop may be undone, so these aren't the activation energies of diffusion. Climbing-image nudged elastic bands (NEBs) ran towards the likeliest neighbouring minima. A saddle was sought at each hump, and any that converged was relaxed down both sides, until saddles, or NEBs with no hump, joined the two ends, or a few rounds had run. The lowest hops found are given, with each sort of end in turn. Rates are from harmonic transition-state theory with quantum modes and no thermal expansion, times Skodje and Truhlar's tunnelling factor for a parabolic barrier. A prefactor is one saddle's rate divided by exp(−barrier/kT), so it includes the zero-point energy, which the barrier leaves out. Every method's rate has r²SCAN's prefactor, in which any other mode within 15 cm⁻¹ of zero counts as 15. The modes are the whole cell's, at the lower cutoff. Structures and charges are r²SCAN's. A way that was still unjoined after a few rounds of NEBs was dropped, unless those put it under every joined hop, in which case more were run. In, Ga and Zn count as bonded to O, F or N within 2.65, 2.35 and 2.5 Å, and to Cl within 0.35 more. Two anions are bonded within 2.1 Å, or 2.3 with Cl. A metal's count of O leaves out an added O₂. Its bond to O is broken or made if it passes that length by 0.15 Å on both sides.", "film's_making": "The film is modelled by 8 cubic, periodic and stoichiometric cells of 162 atoms, with no surface and no hydrogen of their own. A learned potential cooled each from a melt, at 10 K/ps from 1,900 to 700 K, at no pressure. r²SCAN relaxed the cells to zero pressure, though a cube keeps a shear stress of about 1 GPa, and aged them: it put a vacancy (neutral, and +2) or a proton at each O, or a hydride beside each metal atom, relaxed, undid that and relaxed again, and kept any form that was over 0.04 eV lower with no O–O or metal–metal bond. A wider search can still find lower ones. A sputtered or ALD film isn't made so, and its structure may differ.", "known_errors": "At 14 sites of seven such defects in two compositions, r²SCAN's search was repeated with about twice the starts and paths. Two, of F and Cl in an O's place, found lower starts and hadn't ended. Of the others' 14 lowest barriers, eight stayed within 0.05 eV, and six fell, by 3 to 23%, so a lower hop is often missed. Converged again in cells four times as large, in r²SCAN at the lower cutoff, 13 barriers moved by 0.06 eV (root mean square; 4% of their mean), and one of them by about 20%. Another, which moves 26 atoms, didn't converge there. At the same structures, 94 r²SCAN barriers, none of them O₂'s, differed in VASP by 0.05 eV (root mean square; 4% of their mean), and the oxide ion's by 9%. Against the RPA at the same structures, 131 barriers of F, Cl, N₂ and the oxide ion differed by 8% in r²SCAN, 4% in HSE06, 5% in DD-PBE0 and 14% in HISS (root mean squares, over their mean of 1.3 eV). These defects' prefactors weren't tested, and nor was the harmonic approximation.", "lab_check": "We know of no measured barrier or rate that is surely this defect's, so these values are unchecked.", "cell": {"atoms": "Ga36 Zn36 O90", "side_Å": 12.69, "film's_density_g/cm³": 5.17}, "site": "cell 7, site 116 (Ga2Zn), an O that was chosen at random, apart from its cell's others", "charges": [{"charge": "+1", "start": {"it_is": "a fluoride ion", "its_anions": [{"atom": "F", "its_metals_(and_how_many_O_each_has)": "Ga at 1.85 Å (4 O), Zn at 2.06 Å (3 O)", "Bader_charge_e": -0.78}]}, "search": "36 relaxations at neighbouring places, 23 NEBs and 31 saddles, some of which may be the same", "hops": [{"hop": "F moves to another place", "its_move_Å": 3.89, "its_metals": {"kept": "none", "lost": "GaZn", "gained": "GaZn"}, "from_its_site_at_the_start_and_the_end_Å": [0.2, 4.0], "an_O_ends_within_1_Å_of_where_it_was": false, "saddles_on_the_way": 1, "film's_change": {"furthest_move": "F by 3.89 Å", "move_over_0.5_Å": "1 F, 3 Zn, 2 O and 1 Ga", "bonds_broken": "3 Zn–O", "bonds_made": "2 Zn–O"}, "saddle": {"its_unstable_mode_moves_most": "F", "its_anions": [{"atom": "F", "its_metals_(and_how_many_O_each_has)": "Ga at 1.91 Å (4 O)", "Bader_charge_e": -0.78}], "atoms_within_3.5_Å_of_the_moving_F_xyz": "F 0.00 0.00 0.00; Ga 0.53 -1.82 0.28; O 0.39 -1.10 2.10; Ga -1.16 0.04 2.27; O -0.77 -2.26 -0.96; O -1.62 0.26 -2.40; O -0.20 1.56 2.50; O 2.41 1.37 1.16; Zn 1.50 0.57 2.59; O 1.37 -0.56 -2.73; Zn -2.30 -1.33 -1.65; Zn 1.67 2.73 0.04; O 1.96 -2.49 -0.99; Zn 2.78 0.48 -1.90", "imaginary_wavenumber_cm⁻¹": 146}, "end": {"it_is": "a fluoride ion", "its_anions": [{"atom": "F", "its_metals_(and_how_many_O_each_has)": "Ga at 1.85 Å (4 O), Zn at 2.17 Å (4 O)", "Bader_charge_e": -0.79}]}, "end_over_the_start_eV": {"r²SCAN": 1.34, "HSE06": 1.46, "DD-PBE0": 1.49, "HISS": 1.61, "HSE06, relaxed": 1.45}, "barrier_eV": {"r²SCAN": 2.13, "HSE06": 2.22, "DD-PBE0": 2.3, "HISS": 2.43, "HSE06, relaxed": 2.22}, "barrier's_range_across_methods": {"eV": 0.3, "percent_of_their_mean": 13}, "zero-point_change_eV": -0.04, "rates": {"100 °C": {"prefactor_THz": 22.0, "log10_of_the_rate_per_second": {"r²SCAN": -15.5, "HSE06": -16.6, "DD-PBE0": -17.7, "HISS": -19.5, "HSE06, relaxed": -16.6}, "range_in_decades": 4.0}, "250 °C": {"prefactor_THz": 19.0, "log10_of_the_rate_per_second": {"r²SCAN": -7.3, "HSE06": -8.1, "DD-PBE0": -8.8, "HISS": -10.2, "HSE06, relaxed": -8.1}, "range_in_decades": 2.9}, "400 °C": {"prefactor_THz": 17.0, "log10_of_the_rate_per_second": {"r²SCAN": -2.7, "HSE06": -3.4, "DD-PBE0": -4.0, "HISS": -5.0, "HSE06, relaxed": -3.4}, "range_in_decades": 2.2}}}], "barriers_of_the_other_hops_that_were_found,_in_r²SCAN_at_the_lower_cutoff_eV": [2.27, 2.4, 3.03, 3.6], "notes": ["While its hops were searched, it settled 0.07 eV under the first search's lowest form, in r²SCAN, and they start from there."]}], "note_on_the_runs": "A run of rough relaxations has up to four, with the time of all and the steps of the longest.", "run_times": ["rough r²SCAN relaxations of a search, in our DFT code, 10 runs (162 atoms): 250 to 1,256 s each on 4 vCPUs (AMD EPYC, Intel Xeon).", "rough r²SCAN bands, with their saddles and descents, in our DFT code, 23 runs (162 atoms): 174 to 7,669 s each on 4 vCPUs (AMD EPYC, AMD EPYC 9755, Intel Xeon).", "r²SCAN saddle search and single point, in our DFT code (162 atoms): 310 s on 8 vCPUs (AMD EPYC 9755).", "single points in HSE06, DD-PBE0, HISS, with the search for lower states, in our DFT code, 2 runs (162 atoms): 45 to 61 s each on one H100.", "HSE06 saddle search and single point, in our DFT code (162 atoms): 26 s on one H100.", "r²SCAN relaxation and single point, in our DFT code (162 atoms): 240 s on 8 vCPUs (AMD EPYC 9755).", "HSE06 relaxation and single point, in our DFT code (162 atoms): 23 s on one H100.", "the whole cell's rough r²SCAN force constants, by finite differences, in our DFT code, 2 runs (162 atoms): 194 to 197 s each on one H100."]}